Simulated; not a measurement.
{"material": "P6₃mc Ru₇B₃(11-20) on Cmcm InBr(110)", "family": "metals on semiconductors and insulators", "design": {"substrate": "InBr", "film": "Ru7B3", "fit": 1}, "method": "One abrupt interface between two stoichiometric slabs in vacuum, at 0 K, with the film strained to the substrate. Indices are on the axes of each space group's standard setting. Each crystal was relaxed beforehand in r²SCAN+rVV10 in VASP. The learned potential PET-MAD ranked its faces and endings, and with D3 chose the arrangement, and but for magnetic metals and some other magnets set the film's thinning and inner displacements and each slab's far face, which DFT holds as they are. r²SCAN+rVV10 in our DFT code (PAW, 480 eV, dipole correction) relaxed up to 6 Å on each side of the interface, and the same atoms of each slab alone, for up to three pairs of endings. The values are those of the pair with the highest work of separation less the cost of its two cuts, which is the potential's less what the bare slabs gain in DFT. Band edges are those of the unstrained bulk crystals in HSE06, plus any spin–orbit shift from r²SCAN in VASP, lined up by the atoms' potentials in each slab's middle, and followed to the interface along any field there.", "check_against_measurements": {"summary": "The barriers were compared with published measurements on 249 pairs, whatever face was measured and with a pair's two barriers related by its measured gap, and were 0.45 eV off for electrons and 0.53 for holes (root mean square), with the largest misses on wide gaps. Their differences between two substrates under one metal beat predicting none, though for electrons only narrowly without the gaps of over 5 eV, but those between two metals on one substrate didn't: they were 0.44 eV off against 0.38, though 70% of those measured at 0.2 eV or more had the right sign. The works were compared with those of 62 pairs, mostly from liquid drops on ceramics or glass and then raised by 28% (the median by which the solid metals' calculated surface energies exceed their liquids' measured surface tensions), and were 0.76 J/m² too high on average, most of all on nitrides, SiC and diamond, and their differences were worse than predicting none (1.04 against 0.54 J/m²). The dipole is unchecked. Where two metals' barriers were calculated to differ by 0.65 eV or more, the measured difference was typically a third of that, so a ranking of metals is the calculation's, and may not hold in real contacts. The 25 electron barriers that were calculated at 0.6 eV or less, with 1.5 eV or more for holes, were 0.5 eV too low on average. About a fifth of the library was added after this comparison: most of its magnets, ordered alloys and semimetals, every crystal of over 24 atoms, and those with Pr, Nd or a noble gas. Eleven electron barriers with those metals, seven of them Cr's, were then 0.77 eV off, or 0.43 without Cr on BN, which was 2.2 eV too low. Three more were stopped unfinished.", "properties": {"electron barrier": {"bar": "missed, with an error in a change of substrate of 0.63 eV, against a bar of 0.40 and 1.31 for predicting no change", "least_change_taken_as_resolved": "0.65 eV"}, "hole barrier": {"bar": "missed, with an error in a change of substrate of 0.80 eV, against a bar of 0.40 and 1.71 for predicting no change", "least_change_taken_as_resolved": "0.8 eV"}}, "failed": {"a barrier's change between two metals on one substrate": "an error of 0.44 eV, against a bar of 0.40 and 0.38 for predicting no change", "work of separation": "an error in a change of 1.04 J/m², against a bar of 0.45 and 0.54 for predicting no change"}}, "known_limit": "Against measurements of liquid metals on crystals with a gap, this method's works of separation did worse than predicting no change. They are those of ideal, clean faces, and can be many times the measured ones, above all on diamond, SiC and nitrides. Our DFT code often warns that a k-mesh, which is shifted off Γ, lacks the crystal's symmetry. For 107 bulk crystals with that warning, the HSE06 gaps were within 0.1 eV of VASP's. Its effect on the slabs is untested.", "warnings": ["Nothing tests how far the two crystals would react in time, or whether this interface could be grown. Other faces, endings or oxygen contents can give very different values."], "caution": "Some of these results are doubtful; see the notes after them.", "substrate": {"formula": "InBr", "space_group": "Cmcm", "lattice_lengths_A": [4.499, 12.216, 4.54], "face": "(110)", "cells_in_the_ending": 1, "outer_planes_before_relaxing": "Br, In at 1.0 Å, In at 1.9 Å, Br at 2.9 Å", "on_the_relaxed_bare_face": "each element's outermost atom lies at a depth of 0.0 Å for Br and 1.1 Å for In", "hse06_gap_eV": 1.31, "r2scan_rvv10_gap_without_spin_orbit_coupling_eV": 1.1, "spin_orbit_coupling_included": true, "bare_ionisation_energy_eV": 5.24, "bare_electron_affinity_eV": 3.94}, "film": {"formula": "Ru7B3", "space_group": "P6_3mc", "lattice_lengths_A": [7.454, 7.454, 4.7], "face": "(11-20)", "cells_in_the_ending": 1, "outer_planes_before_relaxing": "Ru₆B₂, Ru₄B₂ at 1.4 Å, Ru₄B₂ at 2.3 Å", "on_the_relaxed_bare_face": "each element's outermost atom lies at a depth of 0.0 Å for B and 0.1 Å for Ru", "note": "The lattice lengths are the unstrained crystal's, and the bare levels the strained film's.", "bare_work_function_eV": 4.83}, "fit": "1 cell of Ru₇B₃(11-20) on 2 of InBr(110), with [0001] along [001], in 59.1 Å² and 128 atoms; the film is strained by +0.8% and −3.4% in the plane and +1.3% along its normal", "values": {"electron_barrier_eV": 1.06, "hole_barrier_eV": 0.25, "work_of_separation_J_per_m2": 1.6, "shortest_distance_across_A": 2.49, "interface_dipole_eV": -0.16}, "standard_errors": {}, "definitions": {"electron_barrier_eV": "The substrate's conduction edge less the Fermi level.", "hole_barrier_eV": "The Fermi level less the substrate's valence edge.", "work_of_separation_J_per_m2": "The energy to part the interface into two relaxed slabs, with the film still strained.", "shortest_distance_across_A": "The shortest distance between an atom of the substrate and one of the film.", "interface_dipole_eV": "How far joining raises the film's levels against the substrate's, from where a common vacuum level puts them."}, "search": ["the learned potential PET-MAD, with D3's dispersion, relaxed 64 placings of 6 pairs of endings, and has a work of separation of 1.70 J/m² for this one", "InBr ends, before relaxing and in one cell of its face, in Br, In at 1.0 Å, In at 1.9 Å, Br at 2.9 Å", "Ru₇B₃ ends, before relaxing and in one cell of its face, in Ru₆B₂, Ru₄B₂ at 1.4 Å, Ru₄B₂ at 2.3 Å"], "other_endings": ["in the same DFT with Ru₇B₃ ending in Ru₃B, Ru₄B₂ at 1.4 Å, Ru₄B₂ at 2.3 Å (the cut goes through a plane of Ru₆B₂, and leaves it partly filled, with Ru₃B), which ranks 0.09 J/m² behind: electron barrier 0.49 eV, hole barrier 0.82 eV, dipole +0.15 eV and work of separation 1.80 J/m², with a bare work function of 4.57 eV for Ru₇B₃ and B–In nearest across (its joined cell's furthest atom, of In, moved 2.44 Å; less sure, for a rearranged joined cell)", "in the same DFT with InBr ending in In, Br at 1.0 Å, Br at 2.3 Å, which ranks 0.12 J/m² behind: electron barrier 0.65 eV, hole barrier 0.66 eV, dipole +0.83 eV and work of separation 1.46 J/m², with a bare ionisation energy of 4.66 eV for InBr and B–In nearest across (its joined cell's furthest atom, of In, moved 1.63 Å; less sure, for a rearranged joined cell)"], "bonding": "shortest distance across 2.49 Å (B–In, the film's atom first); contacts within 1.17 times their covalent radii and 0.7 Å of both atoms' shortest: B–In 3.4 per nm² at 2.49–2.51 Å, Ru–Br 6.8 per nm² at 2.52–2.64 Å, Ru–In 18.6 per nm² at 2.75–3.24 Å", "structure": {"cell_A": [[4.54, 0.0, 0.0], [0.0, 13.018, 0.0], [0.0, 0.0, 51.84]], "symbols": "Br In In Br Br In In Br Br In In Br Br In In Br Br In In Br Br In In Br Br In In Br Br In In Br Br In In Br Br In In Br Br In In Br Br In In Br Ru Ru Ru Ru B B B B Ru Ru Ru Ru Ru Ru Ru Ru Ru Ru B B Ru Ru Ru Ru B B B B Ru Ru Ru Ru Ru Ru Ru Ru Ru Ru B B Ru Ru Ru Ru B B B B Ru Ru Ru Ru Ru Ru Ru Ru Ru Ru B B Ru Ru Ru Ru B B B B Ru Ru Ru Ru Ru Ru Ru Ru Ru Ru B B", "substrate_atoms": 48, "positions_from_the_learned_potential_A": [[1.12, 2.6, 6.52], [1.13, 6.48, 7.66], [3.41, 3.89, 8.18], [3.4, 1.11, 9.44], [1.13, 4.27, 10.73], [1.14, 1.48, 11.79], [3.4, 5.61, 12.67], [3.4, 2.81, 13.7], [1.14, 5.83, 14.98], [1.14, 3.03, 16.02], [3.4, 0.66, 16.89], [3.4, 4.37, 17.92], [1.14, 0.88, 19.21], [1.14, 4.59, 20.24], [3.4, 2.21, 21.11], [3.4, 5.92, 22.14], [1.14, 2.43, 23.43], [1.14, 6.14, 24.46], [3.4, 3.77, 25.33], [3.41, 0.93, 26.32], [1.16, 4.24, 27.57], [1.2, 0.22, 28.72], [1.06, 5.12, 30.31], [3.48, 2.63, 29.74], [1.12, 9.11, 6.52], [1.13, 12.99, 7.66], [3.41, 10.4, 8.18], [3.4, 7.62, 9.44], [1.13, 10.78, 10.73], [1.14, 7.98, 11.79], [3.4, 12.12, 12.67], [3.4, 9.32, 13.7], [1.14, 12.34, 14.98], [1.14, 9.54, 16.02], [3.4, 7.17, 16.89], [3.4, 10.87, 17.92], [1.14, 7.39, 19.21], [1.14, 11.09, 20.24], [3.4, 8.72, 21.11], [3.4, 12.43, 22.14], [1.14, 8.94, 23.43], [1.14, 12.65, 24.46], [3.4, 10.28, 25.33], [3.4, 7.43, 26.3], [1.13, 10.42, 27.56], [1.2, 7.6, 28.46], [3.46, 12.22, 30.45], [3.38, 8.73, 30.22], [4.34, 9.44, 45.26], [2.08, 7.76, 45.26], [1.17, 5.12, 45.32], [3.43, 12.08, 45.31], [2.31, 3.36, 45.18], [0.05, 0.81, 45.18], [2.23, 9.88, 45.13], [4.5, 7.32, 45.14], [1.15, 11.61, 44.51], [3.42, 5.59, 44.52], [4.31, 2.89, 44.58], [2.04, 1.29, 44.58], [3.55, 10.7, 43.11], [1.28, 6.5, 43.11], [2.07, 3.64, 43.11], [4.34, 0.54, 43.11], [3.55, 8.05, 43.18], [1.28, 9.15, 43.18], [0.18, 4.53, 43.18], [2.46, 12.66, 43.17], [4.37, 2.89, 41.75], [2.09, 1.29, 41.76], [1.26, 11.6, 41.77], [3.53, 5.6, 41.77], [2.42, 9.84, 41.49], [0.16, 7.35, 41.49], [2.43, 3.32, 41.01], [0.16, 0.86, 41.01], [1.26, 5.07, 40.8], [3.53, 12.12, 40.8], [4.39, 9.4, 40.81], [2.12, 7.79, 40.81], [3.53, 4.26, 39.4], [1.27, 12.93, 39.4], [2.1, 10.22, 39.4], [4.37, 6.98, 39.4], [3.53, 1.55, 39.4], [1.26, 2.63, 39.4], [0.15, 11.05, 39.4], [2.42, 6.15, 39.4], [4.37, 9.4, 38.01], [2.09, 7.8, 38.02], [1.26, 5.08, 37.99], [3.53, 12.12, 38.0], [2.42, 3.32, 37.77], [0.16, 0.86, 37.77], [2.42, 9.83, 37.26], [0.16, 7.37, 37.26], [1.26, 11.59, 37.04], [3.53, 5.61, 37.03], [4.36, 2.9, 37.02], [2.1, 1.29, 37.01], [3.53, 10.77, 35.66], [1.23, 6.41, 35.64], [2.1, 3.71, 35.63], [4.37, 0.48, 35.64], [3.52, 8.05, 35.67], [1.25, 9.13, 35.69], [0.12, 4.55, 35.62], [2.42, 12.66, 35.63], [4.34, 2.87, 34.31], [2.08, 1.31, 34.27], [1.24, 11.57, 34.21], [3.45, 5.56, 34.16], [2.42, 9.81, 34.01], [0.1, 7.33, 33.96], [2.48, 3.37, 33.43], [0.16, 0.89, 33.48], [1.16, 5.07, 33.26], [3.49, 12.17, 33.33], [4.43, 9.39, 33.4], [2.11, 7.79, 33.4], [3.34, 4.28, 31.66], [1.21, 12.94, 31.93], [2.2, 10.24, 31.99], [4.3, 7.02, 31.92], [3.39, 1.56, 31.99], [1.12, 2.67, 32.02], [0.29, 11.03, 32.13], [2.49, 6.18, 32.08]], "relaxed_positions_A": [[1.12, 2.6, 6.52], [1.13, 6.48, 7.66], [3.41, 3.89, 8.18], [3.4, 1.11, 9.44], [1.13, 4.27, 10.73], [1.14, 1.48, 11.79], [3.4, 5.61, 12.67], [3.4, 2.81, 13.7], [1.14, 5.83, 14.98], [1.14, 3.03, 16.02], [3.4, 0.66, 16.89], [3.4, 4.37, 17.92], [1.14, 0.88, 19.21], [1.14, 4.59, 20.24], [3.4, 2.21, 21.11], [3.4, 5.92, 22.14], [1.14, 2.43, 23.43], [1.14, 6.14, 24.46], [3.4, 3.77, 25.33], [3.43, 0.96, 26.35], [1.17, 4.32, 27.61], [1.16, 0.18, 28.69], [1.02, 5.09, 30.28], [3.48, 2.61, 29.7], [1.12, 9.11, 6.52], [1.13, 12.99, 7.66], [3.41, 10.4, 8.18], [3.4, 7.62, 9.44], [1.13, 10.78, 10.73], [1.14, 7.98, 11.79], [3.4, 12.12, 12.67], [3.4, 9.32, 13.7], [1.14, 12.34, 14.98], [1.14, 9.54, 16.02], [3.4, 7.17, 16.89], [3.4, 10.87, 17.92], [1.14, 7.39, 19.21], [1.14, 11.09, 20.24], [3.4, 8.72, 21.11], [3.4, 12.43, 22.14], [1.14, 8.94, 23.43], [1.14, 12.65, 24.46], [3.4, 10.28, 25.33], [3.42, 7.44, 26.34], [1.16, 10.42, 27.59], [1.23, 7.62, 28.45], [3.42, 12.25, 30.44], [3.4, 8.77, 30.19], [4.34, 9.43, 45.29], [2.07, 7.75, 45.3], [1.16, 5.12, 45.36], [3.43, 12.07, 45.35], [2.3, 3.36, 45.21], [0.05, 0.8, 45.21], [2.23, 9.88, 45.17], [4.5, 7.31, 45.18], [1.15, 11.61, 44.55], [3.42, 5.58, 44.55], [4.31, 2.88, 44.62], [2.04, 1.29, 44.62], [3.55, 10.69, 43.14], [1.28, 6.49, 43.15], [2.07, 3.63, 43.14], [4.34, 0.54, 43.14], [3.55, 8.04, 43.22], [1.28, 9.14, 43.22], [0.18, 4.53, 43.21], [2.46, 12.65, 43.21], [4.36, 2.89, 41.79], [2.09, 1.28, 41.79], [1.26, 11.59, 41.8], [3.53, 5.59, 41.8], [2.42, 9.84, 41.53], [0.15, 7.35, 41.53], [2.43, 3.31, 41.04], [0.16, 0.85, 41.04], [1.26, 5.07, 40.84], [3.52, 12.12, 40.84], [4.39, 9.39, 40.84], [2.12, 7.79, 40.84], [3.53, 4.26, 39.44], [1.26, 12.93, 39.44], [2.1, 10.21, 39.44], [4.36, 6.98, 39.44], [3.53, 1.54, 39.44], [1.26, 2.62, 39.44], [0.15, 11.04, 39.44], [2.42, 6.14, 39.44], [4.36, 9.4, 38.05], [2.09, 7.79, 38.05], [1.26, 5.07, 38.03], [3.53, 12.12, 38.03], [2.42, 3.31, 37.81], [0.16, 0.86, 37.8], [2.42, 9.82, 37.3], [0.15, 7.37, 37.3], [1.26, 11.59, 37.08], [3.53, 5.6, 37.07], [4.36, 2.89, 37.05], [2.09, 1.28, 37.05], [3.53, 10.76, 35.67], [1.25, 6.42, 35.65], [2.08, 3.66, 35.65], [4.34, 0.5, 35.66], [3.53, 8.05, 35.68], [1.25, 9.11, 35.71], [0.12, 4.55, 35.63], [2.4, 12.66, 35.64], [4.35, 2.86, 34.34], [2.08, 1.33, 34.29], [1.21, 11.57, 34.23], [3.46, 5.56, 34.18], [2.41, 9.84, 34.03], [0.1, 7.3, 33.96], [2.49, 3.36, 33.41], [0.12, 0.89, 33.49], [1.18, 5.09, 33.28], [3.48, 12.14, 33.34], [4.42, 9.37, 33.41], [2.11, 7.81, 33.4], [3.32, 4.28, 31.65], [1.18, 12.97, 31.92], [2.14, 10.21, 32.01], [4.25, 7.0, 31.94], [3.36, 1.57, 32.0], [1.1, 2.66, 32.01], [0.29, 11.05, 32.13], [2.43, 6.17, 32.02]], "largest_force_eV_per_A": 0.061}, "notes_on_the_results": {"warnings": ["The joined cell has rearranged, moving an atom of In in InBr by 2.3 Å, and another search could end elsewhere."]}, "run_times": ["structure search with the learned potential PET-MAD and D3 (128 atoms): 528 s on 16 vCPUs (AMD EPYC).", "r²SCAN+rVV10 potentials and edges of a bulk crystal in our DFT code (4 atoms): 7 s on 16 vCPUs (AMD EPYC).", "HSE06 band edges of a bulk crystal in our DFT code (4 atoms): 8 s on 16 vCPUs (AMD EPYC).", "r²SCAN+rVV10 relaxation of a slab in our DFT code, 7 runs (48 to 128 atoms): 61 to 533 s each on 16 vCPUs (AMD EPYC).", "r²SCAN+rVV10 single point of a slab in our DFT code, 3 runs (128 atoms): 335 to 463 s each on 60 vCPUs (Intel Xeon).", "r²SCAN+rVV10 single point of a slab in our DFT code, 4 runs (48 to 80 atoms): 80 to 168 s each on 16 vCPUs (AMD EPYC)."]}